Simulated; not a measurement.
{"formula": "Hf2IrCu", "space_group": "P2_1/m", "property": "Bader charges", "method": {"name": "r²SCAN, with Bader's analysis of the density", "program": "our DFT code", "known_error": "In our tests on over 100 crystals, our DFT code's and VASP's mean charges of an element differed by 0.01 e in the median, and by about 0.3 e at most, in perchlorates, where our DFT code's match a calculation with all the electrons."}, "notes": ["Sites are numbered by element in the order of the structure's list, and are given only where an element's atoms differ by 0.05 e or more.", "A Bader charge is not an oxidation state: in a salt it's usually smaller, and in an alloy it also counts how the atoms share the space.", "Our own script averages the atoms' charges, and gives any maximum of the density on a bond between two like atoms of a non-metal or metalloid to those atoms.", "Electrons between the atoms, as in an electride, count as an atom's unless the density has a maximum there.", "The values leave out spin–orbit coupling."], "caution": "The crystal's structure or ground state is in some doubt; see the notes after the results.", "structure": {"cell": {"a": 5.206, "b": 4.235, "c": 6.561, "beta": 104.66}, "sites": [["Hf", "2e", 0.212, 0.25, 0.4371], ["Hf", "2e", 0.2242, 0.25, 0.9452], ["Ir", "2e", 0.6766, 0.25, 0.7824], ["Cu", "2e", 0.6687, 0.25, 0.2932]], "relaxed_in": "r²SCAN", "starting_structure": "a guess, made by putting other elements into another crystal's structure, and relaxing or resizing it with learned potentials"}, "values": {"mean_charges_e": {"Hf": 1.63, "Ir": -2.28, "Cu": -0.98}, "charges_of_unlike_sites_e": {"Hf1": 1.58, "Hf2": 1.68}, "mean_basin_volumes_Å3": {"Hf": 13.9, "Ir": 25.5, "Cu": 16.7}}, "ground_state": {"method": "r²SCAN", "program": "our DFT code", "energy_above_hull_meV_per_atom": 0, "magnetic_order": "none"}, "notes_on_the_results": {"notes": ["The remaining notes are on the crystal's structure and ground state.", "Learned potentials relaxed some other structures of this formula and put them higher, and DFT didn't calculate them, so one may still be lower."]}, "run_times": {"this_property": ["Our DFT code, r²SCAN single point with Bader charges (8 atoms, 640 k-points): 24 s on 16 vCPUs (AMD EPYC)."]}}